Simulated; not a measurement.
{"material": "P4/mmm NbRu(101) on F-43m BAs(100)", "family": "metals on semiconductors and insulators", "design": {"substrate": "BAs", "film": "NbRu", "fit": 1}, "method": "One abrupt interface between two stoichiometric slabs in vacuum, at 0 K, with the film strained to the substrate. Indices are on the axes of each space group's standard setting. Each crystal was relaxed beforehand in r²SCAN+rVV10 in VASP. The learned potential PET-MAD ranked its faces and endings, and with D3 chose the arrangement, and but for magnetic metals and some other magnets set the film's thinning and inner displacements and each slab's far face, which DFT holds as they are. r²SCAN+rVV10 in our DFT code (PAW, 480 eV, dipole correction) relaxed up to 6 Å on each side of the interface, and the same atoms of each slab alone, for up to three pairs of endings. The values are those of the pair whose joined cell has the lowest energy in that DFT, once their unlike far faces are allowed for. The joined cells have the same atoms, and what one far face costs more than another is taken from single points of the same method, on slabs as wide as one repeat of the ending, which have those far faces, as the potential relaxed them, under the same top. Band edges are those of the unstrained bulk crystals in HSE06, plus any spin–orbit shift, lined up by the atoms' potentials in each slab's middle, and followed to the interface along any field there. The spin–orbit shifts of BAs are from r²SCAN in VASP. A bare slab's levels follow its field only until a band edge reaches the Fermi level, but the dipole follows it all the way, as the joined cell's levels do.", "check_against_measurements": {"summary": "The barriers were compared with published measurements on 249 pairs, whatever face was measured and with a pair's two barriers related by its measured gap, and were 0.45 eV off for electrons and 0.53 for holes (root mean square), with the largest misses on wide gaps. Their differences between two substrates under one metal beat predicting none, though for electrons only narrowly without the gaps of over 5 eV, but those between two metals on one substrate didn't: they were 0.44 eV off against 0.38, though 70% of those measured at 0.2 eV or more had the right sign. The works were compared with those of 62 pairs, mostly from liquid drops on ceramics or glass and then raised by 28% (the median by which the solid metals' calculated surface energies exceed their liquids' measured surface tensions), and were 0.76 J/m² too high on average, most of all on nitrides, SiC and diamond, and their differences were worse than predicting none (1.04 against 0.54 J/m²). The dipole is unchecked. Where two metals' barriers were calculated to differ by 0.65 eV or more, the measured difference was typically a third of that, so a ranking of metals is the calculation's, and may not hold in real contacts. The 25 electron barriers that were calculated at 0.6 eV or less, with 1.5 eV or more for holes, were 0.5 eV too low on average. About a fifth of the library was added after this comparison: most of its magnets, ordered alloys and semimetals, every crystal of over 24 atoms, and those with Pr, Nd or a noble gas. Eleven electron barriers with those metals, seven of them Cr's, were then 0.77 eV off, or 0.43 without Cr on BN, which was 2.2 eV too low. Three more were stopped unfinished.", "properties": {"electron barrier": {"bar": "missed, with an error in a change of substrate of 0.63 eV, against a bar of 0.40 and 1.31 for predicting no change", "least_change_taken_as_resolved": "0.65 eV"}, "hole barrier": {"bar": "missed, with an error in a change of substrate of 0.80 eV, against a bar of 0.40 and 1.71 for predicting no change", "least_change_taken_as_resolved": "0.8 eV"}}, "failed": {"a barrier's change between two metals on one substrate": "an error of 0.44 eV, against a bar of 0.40 and 0.38 for predicting no change", "work of separation": "an error in a change of 1.04 J/m², against a bar of 0.45 and 0.54 for predicting no change"}}, "known_limit": "Against measurements of liquid metals on crystals with a gap, this method's works of separation did worse than predicting no change. They are those of ideal, clean faces, and can be many times the measured ones, above all on diamond, SiC and nitrides. Our DFT code often warns that a k-mesh, which is shifted off Γ, lacks the crystal's symmetry. For 107 bulk crystals with that warning, the HSE06 gaps were within 0.1 eV of VASP's. Its effect on the slabs is untested.", "warnings": ["Nothing tests how far the two crystals would react in time, or whether this interface could be grown. Other faces, endings or oxygen contents can give very different values."], "caution": "Some of these results are doubtful; see the notes after them.", "substrate": {"formula": "BAs", "space_group": "F-43m", "lattice_lengths_A": [4.78, 4.78, 4.78], "face": "(100)", "cells_in_the_ending": 4, "outer_planes_before_relaxing": "B₂, As₄ at 1.2 Å, B₄ at 2.4 Å", "on_the_relaxed_bare_face": "each element's outermost atom lies at a depth of 0.0 Å for B and 0.6 Å for As", "hse06_gap_eV": 1.75, "r2scan_rvv10_gap_without_spin_orbit_coupling_eV": 1.34, "spin_orbit_coupling_included": true, "bare_ionisation_energy_eV": null, "bare_electron_affinity_eV": null}, "film": {"formula": "NbRu", "space_group": "P4/mmm", "lattice_lengths_A": [3.039, 3.039, 3.399], "face": "(101)", "cells_in_the_ending": 1, "outer_planes_before_relaxing": "NbRu, NbRu at 2.3 Å", "on_the_relaxed_bare_face": "each element's outermost atom lies at a depth of 0.0 Å for Nb and 0.2 Å for Ru", "note": "The lattice lengths are the unstrained crystal's, and the bare levels the strained film's.", "bare_work_function_eV": 4.41}, "fit": "6 cells of NbRu(101) on 8 of BAs(100), with [10-1] along [001], in 91.4 Å² and 232 atoms; the film is strained by +4.9% and +4.9% in the plane and −6.2% along its normal", "values": {"electron_barrier_eV": 1.39, "hole_barrier_eV": 0.37, "work_of_separation_J_per_m2": 3.16, "shortest_distance_across_A": 2.08, "interface_dipole_eV": -0.29}, "standard_errors": {}, "definitions": {"electron_barrier_eV": "The substrate's conduction edge less the Fermi level.", "hole_barrier_eV": "The Fermi level less the substrate's valence edge.", "work_of_separation_J_per_m2": "The energy to part the interface into two relaxed slabs, with the film still strained.", "shortest_distance_across_A": "The shortest distance between an atom of the substrate and one of the film.", "interface_dipole_eV": "How far joining raises the film's levels against the substrate's, from where a common vacuum level puts them."}, "search": ["the learned potential PET-MAD, with D3's dispersion, relaxed 32 placings of 2 pairs of endings, and has a work of separation of 3.40 J/m² for this one", "BAs(100) is made neutral by a partly filled outer plane, and ends, before relaxing and in 4 cells of its face, in B₂, As₄ at 1.2 Å, B₄ at 2.4 Å", "NbRu ends, before relaxing and in one cell of its face, in NbRu, NbRu at 2.3 Å"], "other_endings": null, "bonding": "shortest distance across 2.08 Å (Ru–B, the film's atom first); contacts within 1.17 times their covalent radii and 0.7 Å of both atoms' shortest: Ru–B 5.5 per nm² at 2.08–2.46 Å, Nb–B 7.7 per nm² at 2.15–2.58 Å, Ru–As 5.5 per nm² at 2.45–2.85 Å, Nb–As 7.7 per nm² at 2.57–2.93 Å", "structure": {"cell_A": [[6.761, 6.761, 0.0], [-6.761, 6.761, 0.0], [0.0, 0.0, 50.4]], "symbols": "B B As As As As B B B B As As As As B B B B As As As As B B B B As As As As B B B B As As As As B B B B As As As As B B B B As As As As B B B B As As As As B B B B As As As As B B B B As As As As B B B B As As As As B B B B As As As As B B B B As As As As B B B B As As As As B B B B As As As As B B B B As As As As B B B B As As As As B B B B As As As As B B B B As As As As B B B B As As As As B B Nb Ru Nb Ru Nb Ru Nb Ru Nb Ru Nb Ru Nb Ru Nb Ru Nb Ru Nb Ru Nb Ru Nb Ru Nb Ru Nb Ru Nb Ru Nb Ru Nb Ru Nb Ru Nb Ru Nb Ru Nb Ru Nb Ru Nb Ru Nb Ru Nb Ru Nb Ru Nb Ru Nb Ru Nb Ru Nb Ru Nb Ru Nb Ru Nb Ru Nb Ru Nb Ru Nb Ru", "substrate_atoms": 160, "positions_from_the_learned_potential_A": [[3.37, 3.38, 7.39], [-3.38, 6.76, 7.62], [-3.38, 8.5, 8.47], [3.38, 5.02, 8.47], [0.0, 8.82, 8.29], [0.0, 11.46, 8.29], [-1.57, 11.77, 9.63], [-1.57, 8.51, 9.63], [1.58, 5.01, 9.63], [1.58, 1.75, 9.63], [-1.71, 10.14, 10.87], [-1.65, 6.76, 10.76], [1.71, 3.38, 10.87], [-5.11, 6.76, 10.76], [-6.76, 6.76, 12.0], [0.0, 3.38, 12.02], [-3.38, 6.76, 11.95], [-3.38, 10.14, 12.04], [0.0, 5.07, 13.19], [0.0, 1.69, 13.19], [3.38, 5.07, 13.19], [-3.38, 8.45, 13.19], [1.69, 1.69, 14.39], [1.69, 5.07, 14.39], [-1.69, 8.45, 14.39], [5.07, 5.07, 14.39], [-5.07, 6.76, 15.58], [1.69, 3.38, 15.58], [-1.69, 6.76, 15.58], [-1.69, 10.14, 15.58], [3.38, 3.38, 16.78], [-3.38, 6.76, 16.78], [0.0, 3.38, 16.78], [0.0, 0.0, 16.78], [-3.38, 8.45, 17.97], [3.38, 5.07, 17.97], [0.0, 1.69, 17.97], [0.0, 5.07, 17.97], [5.07, 5.07, 19.17], [-1.69, 8.45, 19.17], [1.69, 5.07, 19.17], [1.69, 1.69, 19.17], [-1.69, 10.14, 20.36], [-1.69, 6.76, 20.36], [1.69, 3.38, 20.36], [-5.07, 6.76, 20.36], [0.0, 0.0, 21.56], [0.0, 3.38, 21.56], [-3.38, 6.76, 21.56], [3.38, 3.38, 21.56], [0.0, 5.07, 22.75], [-0.0, 1.69, 22.75], [3.38, 5.07, 22.75], [-3.38, 8.45, 22.75], [1.69, 1.69, 23.95], [1.69, 5.07, 23.95], [-1.69, 8.45, 23.95], [5.07, 5.07, 23.95], [-5.07, 6.76, 25.14], [1.69, 3.38, 25.14], [-1.69, 6.76, 25.14], [-1.69, 10.14, 25.14], [-3.38, 10.13, 26.34], [-3.37, 6.76, 26.34], [0.01, 3.37, 26.32], [-0.01, 0.01, 26.32], [-3.36, 8.44, 27.55], [3.38, 5.07, 27.51], [-0.0, 1.69, 27.52], [0.03, 5.05, 27.5], [5.05, 5.07, 28.7], [-1.63, 8.45, 28.73], [1.71, 5.07, 28.7], [-5.07, 8.43, 28.72], [-1.56, 10.19, 29.99], [-1.58, 6.73, 29.88], [1.74, 3.37, 29.83], [-5.11, 6.79, 30.02], [3.31, 7.11, 30.95], [-3.32, 9.78, 30.94], [3.37, 10.14, 7.39], [3.38, 6.76, 7.62], [3.38, 8.5, 8.47], [-3.38, 5.02, 8.47], [0.0, 2.06, 8.29], [0.0, 4.7, 8.29], [-1.57, 5.01, 9.63], [-1.57, 1.75, 9.63], [1.58, 11.77, 9.63], [1.58, 8.51, 9.63], [-1.71, 3.38, 10.87], [5.11, 6.76, 10.76], [1.71, 10.14, 10.87], [1.65, 6.76, 10.76], [0.0, 6.76, 12.0], [0.0, 10.14, 12.02], [3.38, 6.76, 11.95], [-3.38, 3.38, 12.04], [0.0, 11.83, 13.19], [0.0, 8.45, 13.19], [-3.38, 5.07, 13.19], [3.38, 8.45, 13.19], [1.69, 8.45, 14.39], [1.69, 11.83, 14.39], [5.07, 8.45, 14.39], [-1.69, 5.07, 14.39], [1.69, 6.76, 15.58], [1.69, 10.14, 15.58], [5.07, 6.76, 15.58], [-1.69, 3.38, 15.58], [-3.38, 3.38, 16.78], [3.38, 6.76, 16.78], [0.0, 10.14, 16.78], [0.0, 6.76, 16.78], [3.38, 8.45, 17.97], [-3.38, 5.07, 17.97], [0.0, 8.45, 17.97], [0.0, 11.83, 17.97], [-1.69, 5.07, 19.17], [5.07, 8.45, 19.17], [1.69, 11.83, 19.17], [1.69, 8.45, 19.17], [-1.69, 3.38, 20.36], [5.07, 6.76, 20.36], [1.69, 10.14, 20.36], [1.69, 6.76, 20.36], [0.0, 6.76, 21.56], [0.0, 10.14, 21.56], [3.38, 6.76, 21.56], [3.38, 10.14, 21.56], [0.0, 11.83, 22.75], [0.0, 8.45, 22.75], [-3.38, 5.07, 22.75], [3.38, 8.45, 22.75], [1.69, 8.45, 23.95], [1.69, 11.83, 23.95], [5.07, 8.45, 23.95], [-1.69, 5.07, 23.95], [1.69, 6.76, 25.14], [1.69, 10.14, 25.14], [5.07, 6.76, 25.14], [-1.69, 3.38, 25.14], [3.37, 10.14, 26.34], [3.38, 6.77, 26.34], [-0.0, 10.14, 26.32], [0.0, 6.75, 26.32], [3.36, 8.46, 27.55], [-3.38, 5.07, 27.53], [0.0, 8.45, 27.49], [-0.04, 11.85, 27.5], [-1.63, 5.02, 28.7], [-1.69, 1.7, 28.72], [1.63, 11.88, 28.69], [1.63, 8.45, 28.73], [-1.65, 3.34, 30.02], [5.02, 6.76, 29.84], [1.57, 10.17, 29.88], [1.56, 6.71, 29.98], [-3.33, 5.94, 30.69], [-3.44, 4.21, 30.69], [1.2, 7.4, 43.01], [0.67, 4.62, 42.86], [-0.48, 5.71, 40.91], [2.35, 6.29, 40.92], [1.16, 7.35, 38.74], [0.59, 4.53, 38.74], [-0.56, 5.66, 36.64], [2.25, 6.22, 36.65], [1.15, 7.36, 34.41], [0.56, 4.59, 34.56], [-0.37, 5.79, 32.0], [2.23, 6.08, 32.5], [-2.18, 4.02, 43.01], [4.05, 8.0, 42.86], [2.9, 9.09, 40.91], [-1.03, 2.91, 40.92], [-2.22, 3.97, 38.74], [3.97, 7.92, 38.74], [2.83, 9.03, 36.63], [-1.09, 2.82, 36.63], [-2.2, 3.92, 34.48], [3.9, 7.94, 34.49], [2.9, 9.14, 32.11], [-0.9, 3.16, 32.46], [3.46, 5.14, 43.01], [-3.84, 9.12, 42.86], [1.77, 3.46, 40.91], [-2.16, 10.79, 40.92], [3.41, 5.1, 38.74], [-3.91, 9.04, 38.74], [1.69, 3.37, 36.6], [-2.24, 10.69, 36.66], [3.38, 5.07, 34.51], [-3.9, 8.98, 34.5], [1.69, 3.34, 32.39], [-2.23, 10.8, 32.5], [0.08, 1.76, 43.01], [-0.46, 12.51, 42.86], [5.15, 6.84, 40.91], [-5.54, 7.41, 40.92], [0.03, 1.72, 38.74], [-0.53, 12.42, 38.74], [5.09, 6.78, 36.6], [-5.66, 7.33, 36.63], [0.01, 1.69, 34.38], [-0.57, 12.31, 34.56], [5.06, 6.81, 32.39], [-5.87, 6.97, 32.46], [-1.05, 9.65, 43.01], [-1.58, 6.87, 42.86], [-2.74, 7.97, 40.91], [0.1, 8.54, 40.92], [-1.1, 9.61, 38.74], [-1.66, 6.79, 38.74], [-2.81, 7.88, 36.64], [0.01, 8.45, 36.6], [-1.15, 9.54, 34.43], [-1.69, 6.73, 34.44], [-2.9, 7.76, 32.12], [-0.01, 8.46, 32.53], [-4.43, 6.27, 43.01], [1.8, 10.25, 42.86], [0.64, 11.35, 40.91], [-3.28, 5.16, 40.92], [-4.48, 6.22, 38.74], [1.72, 10.17, 38.74], [0.58, 11.26, 36.64], [-3.38, 5.07, 36.61], [-4.56, 6.23, 34.47], [1.68, 10.17, 34.44], [0.37, 11.11, 32.01], [-3.38, 5.07, 32.65]], "relaxed_positions_A": [[3.37, 3.38, 7.39], [-3.38, 6.76, 7.62], [-3.38, 8.5, 8.47], [3.38, 5.02, 8.47], [0.0, 8.82, 8.29], [0.0, 11.46, 8.29], [-1.57, 11.77, 9.63], [-1.57, 8.51, 9.63], [1.58, 5.01, 9.63], [1.58, 1.75, 9.63], [-1.71, 10.14, 10.87], [-1.65, 6.76, 10.76], [1.71, 3.38, 10.87], [-5.11, 6.76, 10.76], [-6.76, 6.76, 12.0], [0.0, 3.38, 12.02], [-3.38, 6.76, 11.95], [-3.38, 10.14, 12.04], [0.0, 5.07, 13.19], [0.0, 1.69, 13.19], [3.38, 5.07, 13.19], [-3.38, 8.45, 13.19], [1.69, 1.69, 14.39], [1.69, 5.07, 14.39], [-1.69, 8.45, 14.39], [5.07, 5.07, 14.39], [-5.07, 6.76, 15.58], [1.69, 3.38, 15.58], [-1.69, 6.76, 15.58], [-1.69, 10.14, 15.58], [3.38, 3.38, 16.78], [-3.38, 6.76, 16.78], [0.0, 3.38, 16.78], [0.0, 0.0, 16.78], [-3.38, 8.45, 17.97], [3.38, 5.07, 17.97], [0.0, 1.69, 17.97], [0.0, 5.07, 17.97], [5.07, 5.07, 19.17], [-1.69, 8.45, 19.17], [1.69, 5.07, 19.17], [1.69, 1.69, 19.17], [-1.69, 10.14, 20.36], [-1.69, 6.76, 20.36], [1.69, 3.38, 20.36], [-5.07, 6.76, 20.36], [0.0, 0.0, 21.56], [0.0, 3.38, 21.56], [-3.38, 6.76, 21.56], [3.38, 3.38, 21.56], [0.0, 5.07, 22.75], [0.0, 1.69, 22.75], [3.38, 5.07, 22.75], [-3.38, 8.45, 22.75], [1.69, 1.69, 23.95], [1.69, 5.07, 23.95], [-1.69, 8.45, 23.95], [5.07, 5.07, 23.95], [-5.07, 6.76, 25.14], [1.69, 3.38, 25.14], [-1.69, 6.76, 25.14], [-1.69, 10.14, 25.14], [-3.39, 10.13, 26.35], [-3.38, 6.78, 26.35], [0.01, 3.4, 26.34], [-0.01, 0.02, 26.32], [-3.38, 8.46, 27.58], [3.34, 5.06, 27.54], [0.0, 1.72, 27.53], [0.01, 5.07, 27.57], [5.05, 5.08, 28.67], [-1.65, 8.45, 28.77], [1.7, 5.07, 28.81], [-5.1, 8.46, 28.79], [-1.63, 10.2, 29.93], [-1.64, 6.74, 29.95], [1.62, 3.37, 30.05], [-5.18, 6.7, 29.87], [3.56, 7.17, 31.02], [-3.26, 9.88, 31.04], [3.37, 10.14, 7.39], [3.38, 6.76, 7.62], [3.38, 8.5, 8.47], [-3.38, 5.02, 8.47], [0.0, 2.06, 8.29], [0.0, 4.7, 8.29], [-1.57, 5.01, 9.63], [-1.57, 1.75, 9.63], [1.58, 11.77, 9.63], [1.58, 8.51, 9.63], [-1.71, 3.38, 10.87], [5.11, 6.76, 10.76], [1.71, 10.14, 10.87], [1.65, 6.76, 10.76], [0.0, 6.76, 12.0], [0.0, 10.14, 12.02], [3.38, 6.76, 11.95], [-3.38, 3.38, 12.04], [0.0, 11.83, 13.19], [0.0, 8.45, 13.19], [-3.38, 5.07, 13.19], [3.38, 8.45, 13.19], [1.69, 8.45, 14.39], [1.69, 11.83, 14.39], [5.07, 8.45, 14.39], [-1.69, 5.07, 14.39], [1.69, 6.76, 15.58], [1.69, 10.14, 15.58], [5.07, 6.76, 15.58], [-1.69, 3.38, 15.58], [-3.38, 3.38, 16.78], [3.38, 6.76, 16.78], [0.0, 10.14, 16.78], [0.0, 6.76, 16.78], [3.38, 8.45, 17.97], [-3.38, 5.07, 17.97], [0.0, 8.45, 17.97], [0.0, 11.83, 17.97], [-1.69, 5.07, 19.17], [5.07, 8.45, 19.17], [1.69, 11.83, 19.17], [1.69, 8.45, 19.17], [-1.69, 3.38, 20.36], [5.07, 6.76, 20.36], [1.69, 10.14, 20.36], [1.69, 6.76, 20.36], [0.0, 6.76, 21.56], [0.0, 10.14, 21.56], [3.38, 6.76, 21.56], [3.38, 10.14, 21.56], [0.0, 11.83, 22.75], [0.0, 8.45, 22.75], [-3.38, 5.07, 22.75], [3.38, 8.45, 22.75], [1.69, 8.45, 23.95], [1.69, 11.83, 23.95], [5.07, 8.45, 23.95], [-1.69, 5.07, 23.95], [1.69, 6.76, 25.14], [1.69, 10.14, 25.14], [5.07, 6.76, 25.14], [-1.69, 3.38, 25.14], [3.37, 10.14, 26.33], [3.37, 6.76, 26.35], [-0.01, 10.12, 26.31], [0.0, 6.75, 26.35], [3.36, 8.45, 27.54], [-3.4, 5.08, 27.51], [0.01, 8.44, 27.54], [-0.05, 11.83, 27.44], [-1.72, 5.05, 28.74], [-1.7, 1.73, 28.69], [1.59, 11.85, 28.6], [1.68, 8.45, 28.78], [-1.76, 3.36, 30.0], [5.15, 6.78, 29.79], [1.57, 10.22, 29.86], [1.7, 6.76, 30.06], [-3.51, 6.1, 30.91], [-3.53, 4.26, 30.89], [1.46, 7.11, 43.06], [0.92, 4.33, 42.91], [-0.23, 5.43, 40.96], [2.6, 6.0, 40.97], [1.41, 7.07, 38.78], [0.85, 4.25, 38.78], [-0.23, 5.34, 36.6], [2.55, 5.98, 36.69], [1.52, 7.3, 34.48], [0.89, 4.62, 34.5], [-0.05, 5.93, 32.06], [2.64, 6.13, 32.57], [-1.92, 3.73, 43.06], [4.3, 7.71, 42.91], [3.15, 8.81, 40.96], [-0.78, 2.62, 40.97], [-1.97, 3.69, 38.78], [4.23, 7.63, 38.78], [3.08, 8.87, 36.6], [-0.97, 2.39, 36.77], [-1.64, 3.68, 34.39], [4.29, 7.68, 34.57], [3.53, 9.08, 32.31], [-0.41, 3.44, 32.04], [3.71, 4.86, 43.06], [-3.58, 8.84, 42.91], [2.02, 3.17, 40.96], [-1.9, 10.51, 40.97], [3.66, 4.81, 38.78], [-3.66, 8.76, 38.78], [1.94, 3.05, 36.34], [-1.86, 10.52, 36.71], [3.75, 4.93, 34.45], [-3.15, 8.92, 34.6], [2.12, 3.07, 32.69], [-1.68, 10.7, 32.49], [0.33, 1.48, 43.06], [-0.2, 12.22, 42.91], [5.4, 6.55, 40.96], [-5.28, 7.13, 40.97], [0.28, 1.43, 38.78], [-0.28, 12.14, 38.78], [5.35, 6.49, 36.61], [-5.57, 7.0, 36.77], [0.37, 1.6, 34.41], [-0.18, 12.25, 34.54], [5.53, 6.76, 32.34], [-5.31, 6.86, 32.4], [-0.8, 9.36, 43.06], [-1.33, 6.59, 42.91], [-2.48, 7.68, 40.96], [0.35, 8.25, 40.97], [-0.84, 9.32, 38.78], [-1.41, 6.5, 38.78], [-2.51, 7.69, 36.68], [0.19, 8.07, 36.76], [-0.57, 9.47, 34.48], [-1.26, 6.62, 34.55], [-2.41, 7.8, 32.27], [0.55, 8.51, 32.56], [-4.18, 5.98, 43.06], [2.05, 9.97, 42.91], [0.9, 11.06, 40.96], [-3.03, 4.87, 40.97], [-4.22, 5.94, 38.78], [1.97, 9.88, 38.78], [0.97, 11.02, 36.62], [-2.93, 4.94, 36.66], [-4.15, 6.3, 34.58], [2.28, 10.28, 34.52], [1.03, 11.06, 32.23], [-2.89, 5.13, 32.7]], "largest_force_eV_per_A": 0.074}, "notes_on_the_results": {"warnings": ["The slab of BAs carries a field, by which its levels are put 0.14 eV higher at the interface than in its middle. The values are less sure for that.", "Alone, the slab of BAs has states deep in its gap, as a face that isn't fully reconstructed does. Its bare levels, the dipole and the work may therefore be far from a real surface's, and so may the line-up where the crystals hardly bond.", "The joined cell has rearranged, moving an atom of Ru in NbRu by 1.8 Å, and another search could end elsewhere.", "The comparison with measurements ranked the pairs of endings by their works of separation less the learned potential's costs of cutting their faces, and wasn't repeated with this ranking."], "why_null": "Values of other_endings, bare_ionisation_energy_eV and bare_electron_affinity_eV that aren't known to be sound are left out."}, "run_times": ["structure search with the learned potential PET-MAD and D3 (232 atoms): 697 s on 16 vCPUs (AMD EPYC).", "r²SCAN+rVV10 potentials and edges of a bulk crystal in our DFT code (2 atoms): 4 s on 16 vCPUs (AMD EPYC).", "HSE06 band edges of a bulk crystal in our DFT code (2 atoms): 8 s on 16 vCPUs (Intel Xeon).", "r²SCAN+rVV10 relaxation of a slab in our DFT code, 7 runs (72 to 232 atoms): 206 to 2,858 s each on 16 vCPUs (AMD EPYC).", "r²SCAN+rVV10 single point of a slab in our DFT code, 2 runs (232 atoms): 543 to 613 s each on 60 vCPUs (AMD EPYC).", "r²SCAN+rVV10 single point of a slab in our DFT code, 3 runs (72 to 160 atoms): 97 to 305 s each on 16 vCPUs (AMD EPYC, Intel Xeon).", "r²SCAN+rVV10 single points of two or three slabs that differ in their far faces, for the ranking, in our DFT code (80 to 88 atoms): 333 s on 16 vCPUs (Intel Xeon).", "HSE06 band edges of BAs, at listed points and over the zone, in our DFT code (2 atoms): 9 s on 16 vCPUs (AMD EPYC)."]}